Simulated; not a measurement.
{"formula": "Rb2TcH9", "space_group": "P-62m", "property": "effective masses", "method": {"name": "r²SCAN without spin–orbit coupling or phonons, as the bare bands' conductivity masses, averaged over each edge's carriers at 300 K", "program": "The DFT code and BoltzTraP2 26.3.1"}, "notes": ["A carrier's mass is the harmonic mean over directions.", "The distance to the next band is the least at one k-point, among the states within 0.1 eV of the edge.", "Coordinates of k are in the reciprocal axes of the conventional cell.", "The remaining notes are on the crystal's structure and ground state.", "The gap in r²SCAN is typically 20 to 30% too narrow, by our tests."], "caution": "Some of these results are doubtful; see the notes after them.", "structure": {"cell": {"a": 9.925, "c": 5.768}, "sites": [["Rb", "3f", 0.4097, 0, 0], ["Rb", "3g", 0.7382, 0, 0.5], ["Tc", "1a", 0, 0, 0], ["Tc", "2d", "1/3", "2/3", 0.5], ["H", "3f", 0.8333, 0, 0], ["H", "6i", 0.1208, 0, 0.2034], ["H", "6k", 0.1513, 0.5215, 0.5], ["H", "12l", 0.2307, 0.6932, 0.2907]], "relaxed_in": "r²SCAN", "starting_structure": "a guess, made by putting other elements into another crystal's structure, and relaxing or resizing it with learned potentials"}, "values": {"electron_mass_mₑ": 3.3, "electron_masses_by_direction_mₑ": {"in the ab plane": 9.9, "along c": 1.4}, "electron_density_of_states_mass_mₑ": 8.8, "effective_density_of_conduction_states_at_300_K_per_cm3": 6.6e+20, "conduction_bottom_at": "Γ", "distance_to_the_next_conduction_band_eV": 0.01, "hole_mass_mₑ": 12, "hole_masses_by_direction_mₑ": {"in the ab plane": 31, "along c": 5.3}, "hole_density_of_states_mass_mₑ": 13, "effective_density_of_valence_states_at_300_K_per_cm3": 1.1e+21, "valence_top_at": "H", "distance_to_the_next_valence_band_eV": 0.0}, "ground_state": {"method": "r²SCAN", "program": "dft", "energy_above_hull_meV_per_atom": 0, "magnetic_order": "none"}, "notes_on_the_results": {"notes": ["With spin–orbit coupling the conduction bottom is at a point near k = (0.17, 0.17, 0), so the electrons' masses may differ from these."], "on_the_method": {"known_error": "We have no test on bands as narrow as its electrons' and holes', whose masses depend strongly on the functional, and whose real carriers often hop as small polarons."}}, "run_times": {"this_property": ["r²SCAN single point with band energies, 5 runs (36 atoms, 36 k-points): from 12 s (bands at 135 k-points) to 2.0 min (bands at 320 k-points) on 16 vCPUs, summing to 3.9 min.", "r²SCAN single point with band energies (36 atoms, 36 k-points, bands at 1 k-point): 33 s on 4 vCPUs (Intel Xeon).", "BoltzTraP2, band interpolation and Boltzmann transport (36 atoms, 13 bands, 247 irreducible k-points): 4 s on 4 vCPUs (Intel Xeon).", "Together these used 64 vCPU-minutes."]}}